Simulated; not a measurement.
{"reaction": "Sn(CH3)4 + CF3 → Sn(CH2)(CH3)3 + CHF3", "what": "Abstraction in the gas: CF3 takes H from C.", "about": "One reaction of two uncharged molecules in the gas. The first is a precursor for atomic layer or chemical vapour deposition, a fragment of one or the product of its earlier exchanges, and the other a co-reactant, etchant, by-product or radical that it may meet. Such reactions run where doses overlap, and are only analogues of those on a surface. The reaction was listed by rule, so the same pair may react faster in another way, and its molecules may never have been made. Each is taken as a monomer, though some, such as BH3 and many of Al's, dimerise. Formulas show which atoms are joined, and no multiple bonds.", "method": {"program": "PySCF 2.15.1, in Gaussian basis sets with density fitting. Elements beyond Kr have scalar-relativistic core potentials, and lighter ones no relativity.", "search": "The learned potential OrbMol-v2 searched each molecule's shapes, conformers and spins. It sought the path from random guesses with the bonds half made, and by drawing the free molecules together, and followed each saddle down on both sides. Isomers of one complex are taken to interconvert freely.", "structures": "The lowest few forms of each molecule and the lowest path's saddles were relaxed in ωB97X-D3(BJ), in def2-TZVP with def2-SVP on C and H. So were that path's intermediates, and the reactants' complex and the deepest one where the potential binds them by over 34 kJ/mol, in one whole spin. That functional also gave the harmonic vibrations (by finite differences), the dipoles, the Mayer bond orders and the Hirshfeld charges, whose free atoms are spherical, spin-restricted Hartree–Fock ones.", "energies": "Single points on those structures in def2-TZVPD, with no counterpoise correction. ωB97M-V is the main method, and each molecule has the spin that is lowest in it. Open shells are unrestricted, and so is a singlet saddle, pair's complex or molecule with a partly filled d shell, where ωB97X-D3(BJ) finds that lower. Those states were tested for stability only in that functional, from which the others start. The d⁰ molecules of Cr, Ru and Os were tested too, unless a doubt says otherwise, but are taken as open shells only where all four functionals prefer that by 8 kJ/mol or more, since exact exchange favours it. Other singlet molecules are restricted and untested. r²SCAN has no exact exchange, and usually puts barriers too low. Spin–orbit coupling is left out, but for the levels of free O, OH and halogen atoms, which are from separate first-order PBE0 runs in our DFT code.", "CCSD(T)": "On restricted Hartree–Fock orbitals with a frozen core, in def2-TZVPP, plus MP2's change on going to def2-QZVPP. It isn't extrapolated to a complete basis. Transition metals' outer s and p shells, and the d shells of Ga to Br and In to I, are correlated in these valence bases with no counterpoise correction, which overbinds their saddles and complexes (by up to 26 kJ/mol, or 39%, in a few tests in MP2).", "thermal_terms": "Ideal gases at 1 bar, of rigid rotors with unscaled harmonic vibrations, each in one conformer. The entropy of modes under about 100 cm⁻¹ is damped by Grimme's formula. All the methods share these terms.", "rates": "Transition-state theory from the free reactants over each saddle, with Eckart's tunnelling. That is in series with their meeting, as hard spheres 5 Å across, and with the products' parting, by detailed balance with such a meeting (or for a single product, with its falling apart at kT/h). They're forward rates, in the limit of high pressure, with any complex in a steady state. An error of 10 kJ/mol changes one eightfold at 300 °C. The shared entropies' error can be tenfold too, and isn't in the spread."}, "known_errors": ["Against measurements on small molecules, ωB97M-V missed three of our five marks. Its reaction enthalpies are off by 7 kJ/mol on average (8%) in 27 cases with no transition metal, which passed, and by 20 (24%) in 14 with one, which missed. Its 16 rates of abstraction are off threefold on average, which passed. Its 12 other rates are off twentyfold, and their changes between like cases by 106%, which missed. The worst are its only two of transition metals: Ti(NMe2)4 with NH3 is ten million times too slow, for no known reason, and Fe(CO)4 with H2, which changes spin, 20,000 times too fast. Its 20 activation energies are off by 7 kJ/mol (42%), which missed. In that order CCSD(T), which lacks that Ti case, is off by 6%, 16%, elevenfold, eightfold and 21%. Four more cases have no calculated rate. Nearly all the rates are of silanes and germanes, and none is of Mo, W, Ru, Rh or Ir, nor of an exchange between centres, a silylation, an addition to an oxo or a transfer of O.", "In 47 random cases with a rate, most of them small, a separate search from other random starts gave one over ten times higher in 1 (2%), by 300,000 times, and over ten times lower in 2.", "DFT refines only the potential's lowest saddle for a stage, unless that fails. "], "molecules": {"Sn(CH3)4": {"spin": "singlet", "reacting_bonds": ["C–H 1.10 Å, order 0.95"], "charges_e": ["Sn +0.52", "C -0.26"], "dipole_D": 0.0, "symmetry_number": 12}, "CF3": {"spin": "doublet", "dipole_D": 0.29, "symmetry_number": 3}, "Sn(CH2)(CH3)3": {"spin": "doublet", "charges_e": ["Sn +0.51"], "dipole_D": 0.2, "symmetry_number": 1}, "CHF3": {"spin": "singlet", "reacting_bonds": ["C–H 1.10 Å, order 0.99"], "charges_e": ["C +0.21"], "dipole_D": 1.66, "symmetry_number": 3}}, "reaction_enthalpy_at_298_K_kJ_mol": {"ωB97M-V": -15.4, "PW6B95-D3(BJ)": -8.3, "PBE0-D3(BJ)": -8.7, "r²SCAN-D4": -10.5, "CCSD(T)": -19.3, "range": "11.0 kJ/mol, 88% of their mean size", "signs": "agree"}, "of_which_zero_point_kJ_mol": -1.7, "reaction_entropy_at_298_K_J_mol_K": 29.4, "ωB97M-V_reaction_free_energy_at_1_bar_kJ_mol": {"100 °C": -26.2, "200 °C": -29.0, "300 °C": -31.8, "400 °C": -34.7}, "paths": [{"whole_spin": "doublet", "tries": 208, "path": "The lowest found. A lower one may exist.", "stages": [{"saddle_between": "the reactants' complex and the products' complex, by descents on the potential, whose saddle is like this one", "imaginary_mode_cm-1": "1797i", "enthalpy_over_the_free_reactants_at_298_K_kJ_mol": {"ωB97M-V": 32.6, "PW6B95-D3(BJ)": 31.1, "PBE0-D3(BJ)": 25.2, "r²SCAN-D4": 20.3, "range": "12.3 kJ/mol, 45% of their mean size", "signs": "agree"}, "of_which_zero_point_kJ_mol": -11.0, "entropy_at_298_K_J_mol_K": -135.5, "parting": ["C–H 1.30 Å, order 0.59"], "forming": ["C–H 1.39 Å, order 0.46"], "charge_on_the_first_reactants_atoms_e": 0.05, "spin_on_them": 0.51, "structure_Å": "Sn 0.00 0.00 0.00; C 0.62 1.92 -0.67; H 0.40 2.69 0.08; H 1.70 1.93 -0.87; H 0.09 2.19 -1.60; C 0.46 -1.41 -1.54; H 1.52 -1.46 -1.85; H 0.04 -2.41 -1.43; H -0.13 -0.95 -2.61; C -2.11 -0.05 0.32; H -2.40 0.68 1.09; H -2.64 0.21 -0.61; H -2.43 -1.05 0.64; C 1.04 -0.54 1.79; H 0.74 -1.54 2.12; H 0.81 0.18 2.59; H 2.12 -0.54 1.62; F -1.62 0.51 -3.35; C -0.77 -0.45 -3.74; F -1.45 -1.41 -4.37; F 0.13 0.08 -4.58"}]}], "rates": {"°C": [100, 200, 300, 400], "log10_rate_constant_cm3_per_molecule_and_s": {"ωB97M-V": [-17.3, -16.6, -16.1, -15.7], "PW6B95-D3(BJ)": [-17.1, -16.4, -15.9, -15.5], "PBE0-D3(BJ)": [-16.3, -15.8, -15.4, -15.1], "r²SCAN-D4": [-15.7, -15.3, -15.0, -14.7], "range": [1.6, 1.3, 1.1, 1.0]}, "ωB97M-V_log10_chance_per_collision": [-7.8, -7.1, -6.7, -6.3], "ωB97M-V_limited_at_300_°C_by": "a saddle", "ωB97M-V_tunnelling_factor_at_the_highest_saddle": [8.7, 3.8, 2.5, 1.9]}, "run_times": ["search over shapes, conformers and spins, with the learned potential OrbMol-v2, 4 runs (4 to 17 atoms): 11 to 54 s each on 4 vCPUs (AMD EPYC, Intel Xeon).", "ωB97X-D3(BJ) relaxations and vibrations, and single points in four functionals, in PySCF, 2 runs (16 to 17 atoms): 384 to 560 s each on 8 vCPUs (AMD EPYC).", "ωB97X-D3(BJ) relaxations and vibrations, and single points in four functionals, in PySCF, 2 runs (4 to 5 atoms): 54 to 77 s each on 4 vCPUs (AMD EPYC).", "search for a reaction's path, with the learned potential OrbMol-v2, 2 runs (21 atoms): 298 to 560 s each on 16 vCPUs (AMD EPYC, Intel Xeon).", "ωB97X-D3(BJ) saddle search and vibrations, and single points in four functionals, in PySCF (21 atoms): 2,217 s on 8 vCPUs (AMD EPYC).", "CCSD(T) in a triple-zeta basis, and MP2 in that and a quadruple-zeta one, in PySCF (17 atoms): 1,463 s on 16 vCPUs (AMD EPYC).", "CCSD(T) in a triple-zeta basis, and MP2 in that and a quadruple-zeta one, in PySCF, 2 runs (4 to 5 atoms): 69 to 154 s each on 4 vCPUs (AMD EPYC).", "CCSD(T) in a triple-zeta basis, and MP2 in that and a quadruple-zeta one, in PySCF (16 atoms): 10,534 s on 32 vCPUs (Intel Xeon)."]}